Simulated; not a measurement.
{"formula": "Ca2Ag7Al3", "space_group": "P2/m", "property": "plasma frequency and Fermi velocity", "method": {"name": "r²SCAN", "program": "The DFT code and BoltzTraP2 26.3.1", "known_error": "In our tests on 28 metals, its plasma frequencies missed the measured ones by 13% in the median and were mostly too high, most of all in the magnets Fe and FeSn, at 1.7 and 2.6 times the measured."}, "notes": ["BoltzTraP2 interpolated the bands from 1782 irreducible k-points. The sums over the Fermi surface are at 300 K, without spin–orbit coupling. The plasma frequency is Drude's, unscreened. All electrons are taken to have one mean free path λ, which isn't calculated. Correlations that make electrons heavier are left out."], "structure": {"cell": {"a": 5.643, "b": 4.513, "c": 9.342, "beta": 90.73}, "sites": [["Ca", "2m", 0.2378, 0, 0.7505], ["Ag", "1b", 0, 0.5, 0], ["Ag", "1e", 0.5, 0.5, 0], ["Ag", "1f", 0, 0.5, 0.5], ["Ag", "2m", 0.2532, 0, 0.0967], ["Ag", "2m", 0.2784, 0, 0.4105], ["Al", "1h", 0.5, 0.5, 0.5], ["Al", "2n", 0.2488, 0.5, 0.2498]], "relaxed_in": "r²SCAN", "starting_structure": "a guess, made by putting other elements into another crystal's structure, and relaxing or resizing it with learned potentials"}, "values": {"plasma_frequency_eV": 5.44, "rms_fermi_velocity_1e5_m_per_s": 7.46, "resistivity_times_mean_free_path_1e-16_ohm_m2": 13.6, "lowest_plasma_frequency_eV": 4.33, "highest_plasma_frequency_eV": 6.2, "resistivity_times_mean_free_path_along_best_axis_1e-16_ohm_m2": 10.8, "resistivity_times_mean_free_path_along_worst_axis_1e-16_ohm_m2": 19.2}, "ground_state": {"method": "r²SCAN", "program": "dft", "energy_above_hull_meV_per_atom": 1, "magnetic_order": "none"}, "notes_on_the_results": {"notes": ["The plasma frequency is 6.20 eV along b, 5.64 at 8° from the normal to the ab plane and 4.33 at 8° from a, with a root mean square of 5.44. On their own k-mesh, these sums have 0.40 states per eV and atom at the Fermi level.", "The resistivity times λ is 10.8 × 10⁻¹⁶ Ω m² along b, 13.1 at 9° from the normal to the ab plane and 19.2 at 9° from a, with a harmonic mean of 13.6."]}, "run_times": {"this_property": ["r²SCAN single point with band energies, 8 runs (12 atoms, 180 k-points): from 11 s (bands at 95 k-points) to 29 s (bands at 891 k-points) on 16 vCPUs (AMD EPYC), summing to 3.0 min.", "BoltzTraP2, band interpolation and Boltzmann transport, 4 runs (12 atoms, 8 bands): from 9 s (95 irreducible k-points) to 30 s (1,782 irreducible k-points) on 4 vCPUs (AMD EPYC), summing to 63 s.", "Together these used 52 vCPU-minutes."]}}